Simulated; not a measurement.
{"series": "Reactions of ReCl5 in the gas: abstraction at Re–Cl", "what_changes": "the other molecule", "about": "These values are gathered from the members' own records, and the series may have further members that aren't given here. A pair of members is compared in the methods that have both. The methods disagree on it if two put it in opposite orders, each by more than any stated margin, and it's otherwise too close to tell if one is within that margin. Signs are counted likewise. A percentage is null where the mean size is within the margin. Agreement between methods doesn't show that they're right.", "quantities": [{"quantity": "the reaction's enthalpy at 298 K, in kJ/mol", "methods_and_checks": ["Single points in def2-TZVPD in PySCF, on ωB97X-D3(BJ) structures (or in a few cases ωB97X-V's) that the learned potential OrbMol-v2 proposed, with harmonic thermal terms. Each is one reaction of free molecules in the gas, which was listed by rule, and the pair may react faster in another way. Against measurements on small molecules, ωB97M-V missed three of our five marks. Its reaction enthalpies are off by 7 kJ/mol on average (8%) in 27 cases with no transition metal, which passed, and by 20 (24%) in 14 with one, which missed. Its 16 rates of abstraction are off threefold on average, which passed. Its 12 other rates are off twentyfold, and their changes between like cases by 106%, which missed. The worst are its only two of transition metals: Ti(NMe2)4 with NH3 is ten million times too slow, for no known reason, and Fe(CO)4 with H2, which changes spin, 20,000 times too fast. Its 20 activation energies are off by 7 kJ/mol (42%), which missed. In that order CCSD(T), which lacks that Ti case, is off by 6%, 16%, elevenfold, eightfold and 21%. Four more cases have no calculated rate. Nearly all the rates are of silanes and germanes, and none is of Mo, W, Ru, Rh or Ir, nor of an exchange between centres, a silylation, an addition to an oxo or a transfer of O."], "members": [{"member": "ReCl5 + CH3 → ReCl4 + CH3Cl (ReCl5 as a triplet) (ReCl4 as a quartet)", "note": "Its own record has doubts.", "ωB97M-V": -106.5, "PW6B95-D3(BJ)": -88.6, "PBE0-D3(BJ)": -85.8, "r²SCAN-D4": -55.9}, {"member": "ReCl5 + H → ReCl4 + HCl (ReCl5 as a triplet) (ReCl4 as a quartet)", "note": "Its own record has doubts.", "ωB97M-V": -182.8, "PW6B95-D3(BJ)": -162.5, "PBE0-D3(BJ)": -157.8, "r²SCAN-D4": -147.0}, {"member": "ReCl5 + SiCl3 → ReCl4 + SiCl4 (ReCl5 as a triplet) (ReCl4 as a quartet)", "note": "Its own record has doubts.", "ωB97M-V": -215.8, "PW6B95-D3(BJ)": -183.9, "PBE0-D3(BJ)": -181.4, "r²SCAN-D4": -164.1}, {"member": "ReCl5 + SiH3 → ReCl4 + SiH3Cl (ReCl5 as a triplet) (ReCl4 as a quartet)", "note": "Its own record has doubts.", "ωB97M-V": -213.2, "PW6B95-D3(BJ)": -188.4, "PBE0-D3(BJ)": -182.0, "r²SCAN-D4": -164.3}], "agreement": {"margin": 4.0, "all methods": {"on_each_member's_sign": {"agree": 4, "disagree": 0}, "on_each_pair's_order": {"agree": 5, "disagree": 0, "too_close_to_tell": 1}}, "PW6B95-D3(BJ) against ωB97M-V": {"on_each_member's_sign": {"agree": 4, "disagree": 0}, "on_each_pair's_order": {"agree": 5, "disagree": 0, "too_close_to_tell": 1}, "mean_difference": 23.7, "mean_absolute_difference_as_percent_of_the_mean_size": 13.2, "mean_absolute_difference_in_changes_between_members_as_percent_of_their_mean_size": 13.0}, "PBE0-D3(BJ) against ωB97M-V": {"on_each_member's_sign": {"agree": 4, "disagree": 0}, "on_each_pair's_order": {"agree": 5, "disagree": 0, "too_close_to_tell": 1}, "mean_difference": 27.8, "mean_absolute_difference_as_percent_of_the_mean_size": 15.5, "mean_absolute_difference_in_changes_between_members_as_percent_of_their_mean_size": 13.2}, "r²SCAN-D4 against ωB97M-V": {"on_each_member's_sign": {"agree": 4, "disagree": 0}, "on_each_pair's_order": {"agree": 5, "disagree": 0, "too_close_to_tell": 1}, "mean_difference": 46.8, "mean_absolute_difference_as_percent_of_the_mean_size": 26.0, "mean_absolute_difference_in_changes_between_members_as_percent_of_their_mean_size": 13.8}}}, {"quantity": "the enthalpy of the fastest path's highest saddle over the free reactants at 298 K, in kJ/mol", "methods_and_checks": ["Single points in def2-TZVPD in PySCF, on ωB97X-D3(BJ) structures (or in a few cases ωB97X-V's) that the learned potential OrbMol-v2 proposed, with harmonic thermal terms. Each is one reaction of free molecules in the gas, which was listed by rule, and the pair may react faster in another way. Against measurements on small molecules, ωB97M-V missed three of our five marks. Its reaction enthalpies are off by 7 kJ/mol on average (8%) in 27 cases with no transition metal, which passed, and by 20 (24%) in 14 with one, which missed. Its 16 rates of abstraction are off threefold on average, which passed. Its 12 other rates are off twentyfold, and their changes between like cases by 106%, which missed. The worst are its only two of transition metals: Ti(NMe2)4 with NH3 is ten million times too slow, for no known reason, and Fe(CO)4 with H2, which changes spin, 20,000 times too fast. Its 20 activation energies are off by 7 kJ/mol (42%), which missed. In that order CCSD(T), which lacks that Ti case, is off by 6%, 16%, elevenfold, eightfold and 21%. Four more cases have no calculated rate. Nearly all the rates are of silanes and germanes, and none is of Mo, W, Ru, Rh or Ir, nor of an exchange between centres, a silylation, an addition to an oxo or a transfer of O."], "members": [{"member": "ReCl5 + CH3 → ReCl4 + CH3Cl (ReCl5 as a triplet) (ReCl4 as a quartet)", "note": "Its own record has doubts.", "ωB97M-V": 8.8, "PW6B95-D3(BJ)": -3.2, "PBE0-D3(BJ)": -4.9, "r²SCAN-D4": -7.4}, {"member": "ReCl5 + H → ReCl4 + HCl (ReCl5 as a triplet) (ReCl4 as a quartet)", "note": "Its own record has doubts.", "ωB97M-V": 33.5, "PW6B95-D3(BJ)": 23.3, "PBE0-D3(BJ)": 19.7, "r²SCAN-D4": 2.6}], "agreement": {"margin": 4.0, "all methods": {"on_each_member's_sign": {"agree": 0, "disagree": 1, "too_close_to_tell": 1}, "on_each_pair's_order": {"agree": 1, "disagree": 0}}, "PW6B95-D3(BJ) against ωB97M-V": {"on_each_member's_sign": {"agree": 1, "disagree": 0, "too_close_to_tell": 1}, "on_each_pair's_order": {"agree": 1, "disagree": 0}, "mean_difference": -11.1, "mean_absolute_difference_as_percent_of_the_mean_size": 52.5, "mean_absolute_difference_in_changes_between_members_as_percent_of_their_mean_size": 7.3}, "PBE0-D3(BJ) against ωB97M-V": {"on_each_member's_sign": {"agree": 1, "disagree": 1}, "on_each_pair's_order": {"agree": 1, "disagree": 0}, "mean_difference": -13.8, "mean_absolute_difference_as_percent_of_the_mean_size": 65.0, "mean_absolute_difference_in_changes_between_members_as_percent_of_their_mean_size": 0.4}, "r²SCAN-D4 against ωB97M-V": {"on_each_member's_sign": {"agree": 0, "disagree": 1, "too_close_to_tell": 1}, "on_each_pair's_order": {"agree": 1, "disagree": 0}, "mean_difference": -23.6, "mean_absolute_difference_as_percent_of_the_mean_size": 111.3, "mean_absolute_difference_in_changes_between_members_as_percent_of_their_mean_size": 59.5}}}]}